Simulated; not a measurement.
{"material": "amorphous Si₆₆Al₂₇Ti₇ oxide", "family": "silicate, aluminate and oxynitride glasses", "design": {"Al": 27, "Mg": 0, "Sr": 0, "La": 0, "Y": 0, "Sc": 0, "Ta": 0, "Ti": 7, "nitrogen": 0}, "nominal_atomic_percent": {"Si": 23.04, "Al": 9.42, "Ti": 2.44, "O": 65.1}, "method": "One small cell of this glass, which a learned potential quenched from the melt. r²SCAN in the DFT code relaxed the atoms without spin, in a cell whose volume the potential had set, and HSE06 was run on the result. A gap lies between a cell's highest filled and lowest empty levels at Γ, so tail and defect states count. The formation energy is from the elements' crystals and O₂ and N₂ molecules, with no correction. The quench is many orders of magnitude faster than any real melt's, and the glass has no hydrogen or pores, so a deposited film may be denser or lighter. This composition may crystallise or unmix when it is really melted.", "check_against_measurements": "None of these values has been checked against measurements.", "atoms_in_the_cell": {"Al": 8, "O": 54, "Si": 19, "Ti": 2}, "shows_crystalline_order": false, "formation_energy_ev_per_atom": -2.974, "r2scan_gap_ev": 4.42, "hse06_gap_ev": 5.814, "relaxation": {"converged": true, "steps": 7, "energy_change_ev": -0.107, "largest_force_left_ev_per_angstrom": 0.046}, "structure_from_the_learned_potential": {"cubic_cell_side_angstrom": 10.635, "positions_angstrom": {"Al": [[10.375, 9.91, 4.013], [1.557, 1.897, 9.445], [3.448, 2.334, 6.408], [7.942, 8.939, 5.004], [2.817, 9.721, 10.582], [3.895, 7.388, 9.549], [7.177, 7.859, 9.866], [5.515, 5.492, 0.378]], "O": [[2.096, 3.176, 5.635], [1.667, 7.574, 6.192], [5.572, 8.603, 2.128], [3.006, 3.314, 1.202], [3.732, 7.064, 3.128], [1.69, 3.903, 9.763], [3.867, 9.682, 3.885], [5.589, 1.143, 9.967], [7.682, 7.924, 3.565], [5.84, 3.855, 10.536], [7.576, 7.841, 6.333], [2.326, 0.659, 10.264], [1.329, 10.595, 4.122], [7.958, 8.075, 0.969], [6.386, 6.119, 1.781], [3.676, 5.686, 0.063], [10.04, 8.591, 5.195], [9.852, 6.385, 6.593], [2.119, 8.232, 9.79], [8.093, 6.765, 8.88], [9.961, 4.716, 2.807], [3.504, 0.725, 5.619], [2.051, 2.047, 7.734], [9.278, 2.445, 3.863], [3.489, 5.953, 5.483], [1.161, 2.924, 3.104], [5.037, 2.988, 6.431], [3.446, 6.653, 8.056], [7.937, 2.198, 10.491], [3.418, 4.366, 3.451], [10.299, 1.976, 6.222], [6.466, 9.946, 5.114], [3.023, 9.12, 1.545], [1.406, 6.077, 3.738], [0.381, 4.124, 7.564], [6.805, 2.792, 8.305], [10.25, 8.538, 10.497], [10.213, 7.12, 2.041], [4.179, 8.389, 6.284], [3.342, 1.599, 3.203], [7.131, 4.781, 6.636], [0.077, 8.49, 7.925], [9.978, 2.519, 1.327], [10.467, 1.779, 9.506], [1.342, 5.411, 1.215], [9.672, 4.18, 9.892], [5.62, 6.987, 10.004], [7.61, 2.251, 5.893], [9.835, 9.62, 2.372], [6.894, 9.479, 9.361], [4.325, 9.311, 9.695], [0.537, 6.25, 9.254], [5.219, 0.043, 7.62], [8.976, 0.093, 4.856]], "Si": [[0.083, 7.751, 6.44], [0.94, 2.854, 6.71], [10.232, 3.122, 2.78], [0.323, 4.684, 9.065], [9.604, 8.422, 1.35], [6.861, 7.596, 2.242], [6.609, 3.233, 6.774], [2.49, 4.628, 0.425], [2.872, 0.343, 4.124], [3.191, 7.129, 6.559], [9.474, 2.621, 10.434], [4.033, 8.584, 2.648], [5.555, 10.333, 9.176], [0.563, 7.876, 9.351], [6.478, 2.535, 9.855], [8.989, 1.691, 5.262], [3.012, 5.858, 3.957], [0.418, 5.849, 2.485], [2.73, 3.044, 2.796]], "Ti": [[8.075, 6.345, 7.119], [4.947, 9.973, 5.95]]}}, "structure_relaxed_by_dft": {"cubic_cell_side_angstrom": 10.635, "positions_angstrom": {"Al": [[10.373, 9.924, 4.02], [1.544, 1.865, 9.431], [3.447, 2.358, 6.395], [7.91, 8.913, 5.018], [2.828, 9.728, 10.59], [3.909, 7.383, 9.56], [7.205, 7.843, 9.834], [5.534, 5.477, 0.379]], "O": [[2.09, 3.202, 5.635], [1.689, 7.608, 6.183], [5.566, 8.587, 2.168], [3.016, 3.302, 1.181], [3.689, 7.09, 3.186], [1.69, 3.909, 9.768], [3.847, 9.71, 3.884], [5.591, 1.133, 9.956], [7.708, 7.919, 3.556], [5.831, 3.837, 10.532], [7.566, 7.828, 6.353], [2.326, 0.665, 10.289], [1.316, 0.006, 4.106], [7.949, 8.05, 0.975], [6.372, 6.107, 1.802], [3.682, 5.693, 0.077], [10.057, 8.599, 5.203], [9.876, 6.397, 6.582], [2.114, 8.237, 9.811], [8.118, 6.748, 8.859], [9.912, 4.72, 2.777], [3.484, 0.742, 5.617], [2.046, 2.053, 7.725], [9.282, 2.434, 3.833], [3.456, 5.905, 5.515], [1.16, 2.98, 3.076], [5.039, 2.988, 6.43], [3.456, 6.672, 8.058], [7.933, 2.2, 10.501], [3.429, 4.392, 3.409], [10.299, 2.014, 6.192], [6.436, 9.912, 5.119], [3.03, 9.098, 1.544], [1.38, 6.037, 3.764], [0.383, 4.127, 7.572], [6.811, 2.786, 8.3], [10.238, 8.527, 10.512], [10.239, 7.131, 2.069], [4.226, 8.341, 6.238], [3.33, 1.626, 3.197], [7.145, 4.771, 6.626], [0.094, 8.49, 7.939], [10.018, 2.515, 1.3], [10.459, 1.805, 9.471], [1.357, 5.394, 1.246], [9.658, 4.199, 9.903], [5.64, 6.971, 10.001], [7.606, 2.248, 5.881], [9.833, 9.626, 2.37], [6.908, 9.469, 9.371], [4.334, 9.3, 9.711], [0.547, 6.254, 9.263], [5.235, 10.628, 7.62], [8.97, 0.104, 4.855]], "Si": [[0.1, 7.759, 6.447], [0.935, 2.869, 6.705], [10.223, 3.135, 2.755], [0.319, 4.687, 9.078], [9.588, 8.412, 1.366], [6.853, 7.581, 2.256], [6.614, 3.242, 6.767], [2.495, 4.627, 0.422], [2.861, 0.373, 4.123], [3.202, 7.127, 6.554], [9.468, 2.635, 10.423], [4.026, 8.591, 2.672], [5.57, 10.319, 9.179], [0.561, 7.88, 9.367], [6.481, 2.524, 9.847], [8.979, 1.706, 5.245], [2.989, 5.851, 3.98], [0.402, 5.833, 2.493], [2.732, 3.064, 2.776]], "Ti": [[8.094, 6.335, 7.102], [4.924, 9.963, 5.949]]}}, "run_times": ["a learned potential's quench at 7 K/ps in LAMMPS, 4 melts to a run, 4 runs (401 atoms): 2,918 to 3,211 s each on 4 vCPUs (AMD EPYC).", "a learned potential's quench of 6 small cells in LAMMPS (80 atoms): 189 s on 4 vCPUs (AMD EPYC).", "r²SCAN relaxation, 6 runs (78 to 83 atoms): 26 to 82 s each on 16 vCPUs (Intel Xeon).", "r²SCAN single point, 6 runs (78 to 83 atoms): 10 to 16 s each on 16 vCPUs (Intel Xeon).", "HSE06 single point, 6 runs (78 to 83 atoms): 24 to 34 s each on 16 vCPUs (Intel Xeon)."]}